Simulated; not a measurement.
{"formula": "HfGe(BO3)2", "space_group": "R-3", "property": "Bader charges", "method": {"name": "r²SCAN, with Bader's analysis of the density", "program": "our DFT code", "known_error": "In our tests on over 100 crystals, our DFT code's and VASP's mean charges of an element differed by 0.01 e in the median, and by about 0.3 e at most, in perchlorates, where our DFT code's match a calculation with all the electrons."}, "notes": ["A Bader charge is not an oxidation state: in a salt it's usually smaller, and in an alloy it also counts how the atoms share the space.", "Our own script averages the atoms' charges, and gives any maximum of the density on a bond between two like atoms of a non-metal or metalloid to those atoms.", "The values leave out spin–orbit coupling.", "The remaining notes are on the crystal's structure and ground state.", "The gap in r²SCAN is typically 20 to 30% too narrow, by our tests."], "values": {"mean_charges_e": {"Hf": 2.8, "Ge": 1.43, "B": 2.42, "O": -1.51}, "mean_basin_volumes_Å3": {"Ge": 14.6, "Hf": 9.9, "B": 1.6, "O": 14.0}}, "structure": {"cell": {"a": 4.923, "c": 15.9}, "sites": [["Ge", "3a", 0, 0, 0], ["Hf", "3b", 0, 0, 0.5], ["B", "6c", 0, 0, 0.2444], ["O", "18f", 0.0383, 0.4058, 0.9108]], "relaxed_in": "r²SCAN", "starting_structure": "a guess, made by putting other elements into a known structure and scaling its cell"}, "ground_state": {"method": "r²SCAN", "program": "our DFT code", "energy_above_hull_meV_per_atom": 149, "magnetic_order": "none"}, "run_times": {"this_property": ["Our DFT code, r²SCAN single point with Bader charges (10 atoms, 432 k-points): 13 s on 4 vCPUs (AMD EPYC)."]}}